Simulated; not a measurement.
{"reaction": "Pt(CH3)F5 + Al(CH3)3 → Pt(CH3)2F4 + Al(CH3)2F", "what": "Exchange of ligands in the gas: F on Pt changes places with CH3 on the Al of Al(CH3)3.", "about": "One reaction of two uncharged molecules in the gas. The first is a precursor for atomic layer or chemical vapour deposition, a fragment of one or the product of its earlier exchanges, and the other a co-reactant, etchant, by-product or radical that it may meet. Such reactions run where doses overlap, and are only analogues of those on a surface. The reaction was listed by rule, so the same pair may react faster in another way, and its molecules may never have been made. Each is taken as a monomer, though some, such as BH3 and many of Al's, dimerise. Formulas show which atoms are joined, and no multiple bonds.", "method": {"program": "PySCF 2.15.1, in Gaussian basis sets with density fitting. Elements beyond Kr have scalar-relativistic core potentials, and lighter ones no relativity.", "search": "The learned potential OrbMol-v2 searched each molecule's shapes, conformers and spins. It sought the path from random guesses with the bonds half made, and by drawing the free molecules together, and followed each saddle down on both sides. Isomers of one complex are taken to interconvert freely.", "structures": "The lowest few forms of each molecule and the lowest path's saddles were relaxed in ωB97X-D3(BJ), in def2-TZVP with def2-SVP on C and H. So were that path's intermediates, and the reactants' complex and the deepest one where the potential binds them by over 34 kJ/mol, in one whole spin. That functional also gave the harmonic vibrations (by finite differences), the dipoles, the Mayer bond orders and the Hirshfeld charges, whose free atoms are spherical, spin-restricted Hartree–Fock ones.", "energies": "Single points on those structures in def2-TZVPD, with no counterpoise correction. ωB97M-V is the main method, and each molecule has the spin that is lowest in it. Open shells are unrestricted, and so is a singlet saddle, pair's complex or molecule with a partly filled d shell, where ωB97X-D3(BJ) finds that lower. Those states were tested for stability only in that functional, from which the others start. The d⁰ molecules of Cr, Ru and Os were tested too, unless a doubt says otherwise, but are taken as open shells only where all four functionals prefer that by 8 kJ/mol or more, since exact exchange favours it. Other singlet molecules are restricted and untested. r²SCAN has no exact exchange, and usually puts barriers too low. Spin–orbit coupling is left out, but for the levels of free O, OH and halogen atoms, which are from separate first-order PBE0 runs in our DFT code.", "CCSD(T)": "On restricted Hartree–Fock orbitals with a frozen core, in def2-TZVPP, plus MP2's change on going to def2-QZVPP. It isn't extrapolated to a complete basis. Transition metals' outer s and p shells, and the d shells of Ga to Br and In to I, are correlated in these valence bases with no counterpoise correction, which overbinds their saddles and complexes (by up to 26 kJ/mol, or 39%, in a few tests in MP2).", "thermal_terms": "Ideal gases at 1 bar, of rigid rotors with unscaled harmonic vibrations, each in one conformer. The entropy of modes under about 100 cm⁻¹ is damped by Grimme's formula. All the methods share these terms.", "rates": "Transition-state theory from the free reactants over each saddle, with Eckart's tunnelling. That is in series with their meeting, as hard spheres 5 Å across, and with the products' parting, by detailed balance with such a meeting (or for a single product, with its falling apart at kT/h). They're forward rates, in the limit of high pressure, with any complex in a steady state. An error of 10 kJ/mol changes one eightfold at 300 °C. The shared entropies' error can be tenfold too, and isn't in the spread."}, "known_errors": ["Against measurements on small molecules, ωB97M-V missed three of our five marks. Its reaction enthalpies are off by 7 kJ/mol on average (8%) in 27 cases with no transition metal, which passed, and by 20 (24%) in 14 with one, which missed. Its 16 rates of abstraction are off threefold on average, which passed. Its 12 other rates are off twentyfold, and their changes between like cases by 106%, which missed. The worst are its only two of transition metals: Ti(NMe2)4 with NH3 is ten million times too slow, for no known reason, and Fe(CO)4 with H2, which changes spin, 20,000 times too fast. Its 20 activation energies are off by 7 kJ/mol (42%), which missed. In that order CCSD(T), which lacks that Ti case, is off by 6%, 16%, elevenfold, eightfold and 21%. Four more cases have no calculated rate. Nearly all the rates are of silanes and germanes, and none is of Mo, W, Ru, Rh or Ir, nor of an exchange between centres, a silylation, an addition to an oxo or a transfer of O.", "In 47 random cases with a rate, most of them small, a separate search from other random starts gave one over ten times higher in 1 (2%), by 300,000 times, and over ten times lower in 2.", "DFT refines only the potential's lowest saddle for a stage, unless that fails. "], "caution": "Some of these results are doubtful; see the notes after them.", "molecules": {"Pt(CH3)F5": {"spin": "triplet", "reacting_bonds": ["Pt–F 1.98 Å, order 0.68"], "charges_e": ["Pt +0.90"], "dipole_D": 4.51, "symmetry_number": 1}, "Al(CH3)3": {"spin": "singlet", "reacting_bonds": ["Al–C 1.96 Å, order 1.05"], "dipole_D": 0.01, "symmetry_number": 6}, "Pt(CH3)2F4": {"spin": "singlet", "reacting_bonds": ["Pt–C 2.06 Å, order 0.80"], "charges_e": ["Pt +0.77"], "dipole_D": 2.07, "symmetry_number": 2}, "Al(CH3)2F": {"spin": "singlet", "reacting_bonds": ["Al–F 1.67 Å, order 1.06"], "charges_e": ["Al +0.65"], "dipole_D": 1.97, "symmetry_number": 2}}, "reaction_enthalpy_at_298_K_kJ_mol": {"ωB97M-V": -414.3, "PW6B95-D3(BJ)": -398.7, "PBE0-D3(BJ)": -376.2, "r²SCAN-D4": -340.4, "CCSD(T)": -452.6, "range": "112.2 kJ/mol, 28% of their mean size", "signs": "agree"}, "of_which_zero_point_kJ_mol": 7.9, "reaction_entropy_at_298_K_J_mol_K": -14.0, "ωB97M-V_reaction_free_energy_at_1_bar_kJ_mol": {"100 °C": -409.3, "200 °C": -408.1, "300 °C": -406.8, "400 °C": -405.5}, "paths": [{"whole_spin": "singlet", "tries": 240, "path": "None was found, which doesn't show that the reaction is slow."}, {"whole_spin": "triplet", "tries": 176, "path": "The lowest found. A lower one may exist.", "stages": [{"saddle_between": "the reactants' complex and the products' complex, by descents in DFT", "imaginary_mode_cm-1": "71i", "enthalpy_over_the_free_reactants_at_298_K_kJ_mol": {"ωB97M-V": -321.6, "PW6B95-D3(BJ)": -310.5, "PBE0-D3(BJ)": -300.1, "r²SCAN-D4": -276.9, "range": "44.7 kJ/mol, 15% of their mean size", "signs": "agree"}, "of_which_zero_point_kJ_mol": -1.0, "entropy_at_298_K_J_mol_K": -138.3, "parting": ["Pt–F 3.99 Å, order 0.00", "Al–C 2.55 Å, order 0.30"], "forming": ["Pt–C 3.14 Å, order 0.10", "Al–F 1.68 Å, order 1.02"], "charge_on_the_first_reactants_atoms_e": -0.32, "spin_on_them": 1.03, "structure_Å": "Pt 0.00 0.00 0.00; C -0.20 1.43 -1.42; H 0.82 1.56 -1.82; H -0.57 2.30 -0.87; H -0.91 1.01 -2.13; F -0.72 1.13 1.32; F 0.71 -1.17 -1.27; F 2.71 -2.34 1.76; F 1.71 0.63 0.41; F -1.72 -0.66 -0.36; Al 2.07 -2.13 3.30; C -0.28 -2.09 2.32; H 0.23 -2.37 1.39; H -0.86 -2.87 2.83; H -0.47 -1.05 2.58; C 1.82 -3.75 4.36; H 1.50 -4.60 3.74; H 2.77 -4.04 4.84; H 1.08 -3.61 5.16; C 2.04 -0.30 3.98; H 1.29 -0.17 4.77; H 1.84 0.43 3.18; H 3.02 -0.04 4.41"}], "lowest_complexes_found": [{"what": "the products' complex", "enthalpy_over_the_free_reactants_at_298_K_kJ_mol": {"ωB97M-V": -642.1, "PW6B95-D3(BJ)": -623.3, "PBE0-D3(BJ)": -602.5, "r²SCAN-D4": -579.3, "range": "62.8 kJ/mol, 10% of their mean size", "signs": "agree"}, "entropy_at_298_K_J_mol_K": -165.2, "parting": ["Pt–F 4.02 Å, order 0.00", "Al–C 3.52 Å, order 0.00"], "forming": ["Pt–C 2.04 Å, order 0.98", "Al–F 1.66 Å, order 1.10"], "other_bonds_between_the_two": ["F–Al 1.89 Å, order 0.51", "F–Al 1.76 Å, order 0.75"], "charge_on_the_first_reactants_atoms_e": -0.41, "spin_on_them": 0.91}]}], "rates": {"whole_spin": "triplet", "caution": "Some of these results are doubtful; see the notes after them.", "°C": [100, 200, 300, 400], "log10_rate_constant_cm3_per_molecule_and_s": {"ωB97M-V": [-9.5, -9.5, -9.4, -9.4], "PW6B95-D3(BJ)": [-9.5, -9.5, -9.4, -9.4], "PBE0-D3(BJ)": [-9.5, -9.5, -9.4, -9.4], "r²SCAN-D4": [-9.5, -9.5, -9.4, -9.4], "range": [0.0, 0.0, 0.0, 0.0]}, "ωB97M-V_log10_chance_per_collision": [0.0, 0.0, 0.0, 0.0], "ωB97M-V_limited_at_300_°C_by": "the reactants' meeting, so this is only a ceiling, and the need to line up can make the real rate far lower", "ωB97M-V_tunnelling_factor_at_the_highest_saddle": [1.0, 1.0, 1.0, 1.0], "notes_on_the_results": {"caution": ["The singlet path has no rate, and may lie lower."]}}, "doubts": ["An open 5d shell has strong spin–orbit coupling, which is left out, and can move these energies by tens of kJ/mol.", "Some of these results are doubtful; see the notes after them."], "notes_on_the_results": {"caution": ["No singlet minimum was found for Pt(CH3)F5. In ωB97X-D3(BJ) every such start rearranged, the best to a form at least 184 kJ/mol lower, in which a new C–F bond has formed and a ligand has left the Pt. So the values below are for a high-lying triplet, and not for what would really be there."], "doubts": ["CCSD(T) is unsure for Pt(CH3)F5, whose T1 diagnostic is 0.070.", "In ωB97X-D3(BJ) Pt(CH3)F5 has a singlet form at least 184 kJ/mol lower, in which a new C–F bond has formed and a ligand has left the Pt, so it may not last.", "DFT didn't confirm the potential's lowest saddle for a stage of the triplet path, so the one given is from its next, which was up to 39 kJ/mol higher.", "The rate is the triplet path's, which the products in their lowest spins can reach only by a change of spin. That crossing wasn't calculated, and can make it far slower, unless they can first form in that spin at little cost.", "Its highest saddle lies below the free reactants in electronic energy, where transition-state theory overstates the rate. No barrier was sought on the way into the complex before it.", "At 100 °C and 1 bar a complex's free energy in ωB97M-V is 171 kJ/mol under both the free reactants' and the products'. So once collisions have cooled it the pair can be held there, and the products may come far more slowly than this rate, which counts only free reactants.", "The singlet path has no rate, and may lie lower."]}, "run_times": ["search over shapes, conformers and spins, with the learned potential OrbMol-v2, 4 runs (10 to 13 atoms): 19 to 55 s each on 4 vCPUs (AMD EPYC, Intel Xeon).", "ωB97X-D3(BJ) relaxations and vibrations, and single points in four functionals, in PySCF, 2 runs (10 to 13 atoms): 606 to 2,909 s each on 8 vCPUs (AMD EPYC, Intel Xeon).", "ωB97X-D3(BJ) relaxations and vibrations, and single points in four functionals, in PySCF, 2 runs (10 to 13 atoms): 127 to 320 s each on 4 vCPUs (AMD EPYC).", "search for a reaction's path, with the learned potential OrbMol-v2, 4 runs (23 atoms): 613 to 1,481 s each on 16 vCPUs (AMD EPYC, Intel Xeon).", "ωB97X-D3(BJ) saddle search and vibrations, and single points in four functionals, in PySCF (23 atoms): 29,039 s on 16 vCPUs (AMD EPYC).", "ωB97X-D3(BJ) relaxation of a complex, its vibrations, and single points in four functionals, in PySCF (23 atoms): 5,158 s on 16 vCPUs (Intel Xeon).", "ωB97X-D3(BJ) relaxation of a complex, in PySCF (23 atoms): 4,878 s on 16 vCPUs (Intel Xeon).", "CCSD(T) in a triple-zeta basis, and MP2 in that and a quadruple-zeta one, in PySCF (10 atoms): 12,559 s on 32 vCPUs (AMD EPYC).", "CCSD(T) in a triple-zeta basis, and MP2 in that and a quadruple-zeta one, in PySCF, 2 runs (10 to 13 atoms): 176 to 398 s each on 8 vCPUs (AMD EPYC).", "CCSD(T) in a triple-zeta basis, and MP2 in that and a quadruple-zeta one, in PySCF (13 atoms): 3,718 s on 16 vCPUs (AMD EPYC)."]}